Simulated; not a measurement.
{"material": "I4/mmm TiH₂(112) on R3c LiTaO₃(11-20)", "family": "metals on semiconductors and insulators", "design": {"substrate": "LiTaO3", "film": "TiH2", "fit": 1}, "method": "One abrupt interface between two stoichiometric slabs in vacuum, at 0 K, with the film strained to the substrate. Indices are on the axes of each space group's standard setting. Each crystal was relaxed beforehand in r²SCAN+rVV10 in VASP. The learned potential PET-MAD ranked its faces and endings, and with D3 chose the arrangement, and but for magnetic metals and some other magnets set the film's thinning and inner displacements and each slab's far face, which DFT holds as they are. r²SCAN+rVV10 in our DFT code (PAW, 480 eV, dipole correction) relaxed up to 6 Å on each side of the interface, and the same atoms of each slab alone, for up to three pairs of endings. The values are those of the pair with the highest work of separation less the cost of its two cuts, which is the potential's less what the bare slabs gain in DFT. Band edges are those of the unstrained bulk crystals in HSE06, plus any spin–orbit shift from r²SCAN in VASP, lined up by the atoms' potentials in each slab's middle, and followed to the interface along any field there.", "check_against_measurements": {"summary": "The barriers were compared with published measurements on 249 pairs, whatever face was measured and with a pair's two barriers related by its measured gap, and were 0.45 eV off for electrons and 0.53 for holes (root mean square), with the largest misses on wide gaps. Their differences between two substrates under one metal beat predicting none, though for electrons only narrowly without the gaps of over 5 eV, but those between two metals on one substrate didn't: they were 0.44 eV off against 0.38, though 70% of those measured at 0.2 eV or more had the right sign. The works were compared with those of 62 pairs, mostly from liquid drops on ceramics or glass and then raised by 28% (the median by which the solid metals' calculated surface energies exceed their liquids' measured surface tensions), and were 0.76 J/m² too high on average, most of all on nitrides, SiC and diamond, and their differences were worse than predicting none (1.04 against 0.54 J/m²). The dipole is unchecked. Where two metals' barriers were calculated to differ by 0.65 eV or more, the measured difference was typically a third of that, so a ranking of metals is the calculation's, and may not hold in real contacts. The 25 electron barriers that were calculated at 0.6 eV or less, with 1.5 eV or more for holes, were 0.5 eV too low on average. About a fifth of the library was added after this comparison: most of its magnets, ordered alloys and semimetals, every crystal of over 24 atoms, and those with Pr, Nd or a noble gas. Eleven electron barriers with those metals, seven of them Cr's, were then 0.77 eV off, or 0.43 without Cr on BN, which was 2.2 eV too low. Three more were stopped unfinished.", "properties": {"electron barrier": {"bar": "missed, with an error in a change of substrate of 0.63 eV, against a bar of 0.40 and 1.31 for predicting no change", "least_change_taken_as_resolved": "0.65 eV"}, "hole barrier": {"bar": "missed, with an error in a change of substrate of 0.80 eV, against a bar of 0.40 and 1.71 for predicting no change", "least_change_taken_as_resolved": "0.8 eV"}}, "failed": {"a barrier's change between two metals on one substrate": "an error of 0.44 eV, against a bar of 0.40 and 0.38 for predicting no change", "work of separation": "an error in a change of 1.04 J/m², against a bar of 0.45 and 0.54 for predicting no change"}}, "known_limit": "Against measurements of liquid metals on crystals with a gap, this method's works of separation did worse than predicting no change. They are those of ideal, clean faces, and can be many times the measured ones, above all on diamond, SiC and nitrides. Our DFT code often warns that a k-mesh, which is shifted off Γ, lacks the crystal's symmetry. For 107 bulk crystals with that warning, the HSE06 gaps were within 0.1 eV of VASP's. Its effect on the slabs is untested.", "warnings": ["Nothing tests how far the two crystals would react in time, or whether this interface could be grown. Other faces, endings or oxygen contents can give very different values."], "substrate": {"formula": "LiTaO3", "space_group": "R3c", "lattice_lengths_A": [5.113, 5.113, 13.757], "face": "(11-20)", "cells_in_the_ending": 1, "outer_planes_before_relaxing": "O₂, O at 0.3 Å, Li₂Ta₂ at 1.0 Å, O₂ at 1.8 Å", "on_the_relaxed_bare_face": "each element's outermost atom lies at a depth of 0.0 Å for O, 0.7 Å for Li and 0.9 Å for Ta", "hse06_gap_eV": 5.24, "r2scan_rvv10_gap_without_spin_orbit_coupling_eV": 4.32, "spin_orbit_coupling_included": true, "bare_ionisation_energy_eV": 8.36, "bare_electron_affinity_eV": 3.12}, "film": {"formula": "TiH2", "space_group": "I4/mmm", "lattice_lengths_A": [3.194, 3.194, 4.168], "face": "(112)", "cells_in_the_ending": 1, "outer_planes_before_relaxing": "TiH₂, TiH₂ at 1.5 Å", "on_the_relaxed_bare_face": "each element's outermost atom lies at a depth of 0.0 Å for H and 0.4 Å for Ti", "note": "The lattice lengths are the unstrained crystal's, and the bare levels the strained film's.", "bare_work_function_eV": 3.28}, "fit": "3 cells of TiH₂(112) on 1 of LiTaO₃(11-20), with [3-1-1] along [1-10-1], in 40.6 Å² and 143 atoms; the film is strained by +1.5% and −3.9% in the plane and +0.3% along its normal", "values": {"electron_barrier_eV": 0.46, "hole_barrier_eV": 4.78, "work_of_separation_J_per_m2": 2.1, "shortest_distance_across_A": 1.88, "interface_dipole_eV": -0.29}, "standard_errors": {}, "definitions": {"electron_barrier_eV": "The substrate's conduction edge less the Fermi level.", "hole_barrier_eV": "The Fermi level less the substrate's valence edge.", "work_of_separation_J_per_m2": "The energy to part the interface into two relaxed slabs, with the film still strained.", "shortest_distance_across_A": "The shortest distance between an atom of the substrate and one of the film.", "interface_dipole_eV": "How far joining raises the film's levels against the substrate's, from where a common vacuum level puts them."}, "search": ["the learned potential PET-MAD, with D3's dispersion, relaxed 32 placings of 2 pairs of endings, and has a work of separation of 2.13 J/m² for this one", "LiTaO₃ ends, before relaxing and in one cell of its face, in O₂, O at 0.3 Å, Li₂Ta₂ at 1.0 Å, O₂ at 1.8 Å", "TiH₂ ends, before relaxing and in one cell of its face, in TiH₂, TiH₂ at 1.5 Å"], "other_endings": ["in the same DFT with LiTaO₃ ending in O, O at 0.7 Å, O at 1.0 Å, Li₂Ta₂ at 1.6 Å (the cut goes through a plane of O₃, and leaves it partly filled, with O), which ranks 0.26 J/m² behind: electron barrier 0.93 eV, hole barrier 4.31 eV, dipole −1.46 eV and work of separation 1.82 J/m², with a bare ionisation energy of 9.06 eV for LiTaO₃ and Ti–O nearest across (its joined cell's furthest atom, of O, moved 1.91 Å; less sure, for a rearranged joined cell)"], "bonding": "shortest distance across 1.88 Å (Ti–O, the film's atom first); contacts within 1.17 times their covalent radii and 0.7 Å of both atoms' shortest: Ti–O 7.4 per nm² at 1.88–2.01 Å, H–Ta 2.5 per nm² at 2.09 Å", "structure": {"cell_A": [[5.454, 0.0, 0.0], [0.66, 7.446, 0.0], [0.0, 0.0, 44.8]], "symbols": "O O O Li Li Ta Ta O O O O O O Li Li Ta Ta O O O O O O Li Li Ta Ta O O O O O O Li Li Ta Ta O O O O O O Li Li Ta Ta O O O O O O Li Li Ta Ta O O O O O O Li Li Ta Ta O O O O O O Li Li Ta Ta O O O Ti H H Ti H H Ti H H Ti H H Ti H H Ti H H Ti H H Ti H H Ti H H Ti H H Ti H H Ti H H Ti H H Ti H H Ti H H Ti H H Ti H H Ti H H Ti H H Ti H H Ti H H", "substrate_atoms": 80, "positions_from_the_learned_potential_A": [[1.46, 1.0, 7.04], [3.68, 5.32, 7.14], [5.58, 3.39, 7.27], [2.63, 3.69, 7.74], [3.29, 7.17, 7.72], [5.25, 5.17, 8.05], [5.5, 1.57, 7.95], [5.44, 7.13, 8.1], [3.5, 2.04, 8.8], [1.66, 4.83, 8.98], [4.47, 4.71, 9.68], [0.75, 1.89, 9.64], [2.9, 7.15, 9.85], [0.18, 0.11, 10.66], [0.43, 3.65, 10.59], [2.66, 1.63, 10.43], [2.77, 5.36, 10.51], [2.5, 3.41, 11.14], [1.07, 5.75, 11.45], [4.1, 1.02, 11.49], [1.32, 1.06, 12.07], [3.78, 5.69, 12.16], [5.24, 3.43, 12.43], [3.09, 3.74, 13.08], [2.76, 0.02, 13.08], [5.59, 5.35, 13.08], [5.26, 1.63, 13.08], [5.57, 7.15, 13.73], [3.44, 1.98, 13.99], [1.66, 4.75, 14.07], [4.39, 4.75, 14.64], [0.72, 1.98, 14.73], [2.84, 7.15, 14.98], [0.03, 0.02, 15.64], [0.36, 3.74, 15.64], [2.53, 1.63, 15.64], [2.86, 5.35, 15.64], [2.51, 3.43, 16.29], [1.05, 5.71, 16.55], [4.06, 1.03, 16.63], [1.33, 1.03, 17.2], [3.77, 5.71, 17.28], [5.24, 3.43, 17.54], [3.09, 3.74, 18.19], [2.76, 0.02, 18.19], [5.59, 5.35, 18.19], [5.26, 1.63, 18.19], [5.57, 7.15, 18.85], [3.44, 1.98, 19.1], [1.66, 4.75, 19.19], [4.39, 4.75, 19.76], [0.72, 1.98, 19.84], [2.84, 7.15, 20.1], [0.03, 0.02, 20.75], [0.36, 3.74, 20.75], [2.53, 1.63, 20.75], [2.86, 5.35, 20.75], [2.51, 3.43, 21.4], [1.05, 5.71, 21.75], [4.07, 1.04, 21.78], [1.36, 1.01, 22.37], [3.76, 5.66, 22.45], [5.28, 3.43, 22.72], [3.05, 3.84, 23.25], [3.46, 7.4, 23.25], [5.54, 5.35, 23.34], [5.29, 1.61, 23.28], [5.49, 7.18, 23.96], [3.39, 2.11, 24.11], [1.65, 4.76, 24.36], [4.35, 4.81, 25.01], [0.64, 1.92, 25.04], [2.85, 7.2, 25.34], [5.32, 0.06, 25.81], [5.68, 3.84, 26.14], [2.54, 1.67, 25.66], [2.71, 5.36, 25.9], [2.36, 3.39, 26.56], [0.93, 5.86, 26.62], [4.03, 1.13, 26.69], [1.0, 6.23, 37.33], [0.48, 0.63, 37.76], [2.44, 1.9, 37.76], [1.46, 1.27, 36.17], [3.19, 0.62, 36.02], [1.99, 6.87, 36.02], [1.0, 6.21, 34.55], [0.55, 0.65, 34.59], [2.4, 1.84, 34.58], [1.51, 1.18, 33.05], [3.3, 0.58, 33.05], [1.98, 6.75, 33.05], [1.08, 6.1, 31.53], [0.6, 0.53, 31.51], [2.46, 1.74, 31.5], [1.54, 1.11, 29.93], [3.31, 0.51, 30.02], [2.07, 6.69, 29.98], [1.11, 6.05, 28.49], [0.62, 0.52, 28.32], [2.49, 1.76, 28.46], [4.19, 1.27, 37.33], [4.34, 3.12, 37.76], [0.85, 4.38, 37.76], [5.32, 3.75, 36.17], [1.59, 3.1, 36.02], [5.19, 1.91, 36.02], [4.2, 1.25, 34.55], [4.4, 3.13, 34.59], [0.8, 4.32, 34.58], [5.37, 3.66, 33.05], [1.7, 3.06, 33.05], [5.18, 1.79, 33.05], [4.26, 1.14, 31.54], [4.46, 3.02, 31.51], [0.87, 4.22, 31.5], [5.4, 3.61, 29.93], [1.72, 3.0, 30.0], [5.25, 1.76, 30.03], [4.28, 1.13, 28.59], [4.48, 3.02, 28.34], [0.89, 4.17, 28.43], [2.59, 3.75, 37.33], [2.74, 5.6, 37.76], [4.7, 6.86, 37.76], [3.72, 6.23, 36.17], [5.45, 5.59, 36.02], [3.59, 4.39, 36.02], [2.6, 3.73, 34.55], [2.81, 5.61, 34.59], [4.66, 6.8, 34.58], [3.77, 6.15, 33.05], [5.56, 5.54, 33.05], [3.58, 4.27, 33.05], [2.66, 3.62, 31.53], [2.87, 5.5, 31.5], [4.73, 6.7, 31.5], [3.84, 6.1, 29.93], [5.6, 5.47, 29.99], [3.65, 4.24, 30.01], [2.69, 3.64, 28.55], [2.98, 5.46, 27.94], [4.78, 6.69, 28.42]], "relaxed_positions_A": [[1.46, 1.0, 7.04], [3.68, 5.32, 7.14], [5.58, 3.39, 7.27], [2.63, 3.69, 7.74], [3.29, 7.17, 7.72], [5.25, 5.17, 8.05], [5.5, 1.57, 7.95], [5.44, 7.13, 8.1], [3.5, 2.04, 8.8], [1.66, 4.83, 8.98], [4.47, 4.71, 9.68], [0.75, 1.89, 9.64], [2.9, 7.15, 9.85], [0.18, 0.11, 10.66], [0.43, 3.65, 10.59], [2.66, 1.63, 10.43], [2.77, 5.36, 10.51], [2.5, 3.41, 11.14], [1.07, 5.75, 11.45], [4.1, 1.02, 11.49], [1.32, 1.06, 12.07], [3.78, 5.69, 12.16], [5.24, 3.43, 12.43], [3.09, 3.74, 13.08], [2.76, 0.02, 13.08], [5.59, 5.35, 13.08], [5.26, 1.63, 13.08], [5.57, 7.15, 13.73], [3.44, 1.98, 13.99], [1.66, 4.75, 14.07], [4.39, 4.75, 14.64], [0.72, 1.98, 14.73], [2.84, 7.15, 14.98], [0.03, 0.02, 15.64], [0.36, 3.74, 15.64], [2.53, 1.63, 15.64], [2.86, 5.35, 15.64], [2.51, 3.43, 16.29], [1.05, 5.71, 16.55], [4.06, 1.03, 16.63], [1.33, 1.03, 17.2], [3.77, 5.71, 17.28], [5.24, 3.43, 17.54], [3.09, 3.74, 18.19], [2.76, 0.02, 18.19], [5.59, 5.35, 18.19], [5.26, 1.63, 18.19], [5.57, 7.15, 18.85], [3.44, 1.98, 19.1], [1.66, 4.75, 19.19], [4.39, 4.75, 19.76], [0.72, 1.98, 19.84], [2.84, 7.15, 20.1], [0.03, 0.02, 20.75], [0.36, 3.74, 20.75], [2.53, 1.63, 20.75], [2.86, 5.35, 20.75], [2.51, 3.43, 21.4], [1.07, 5.7, 21.71], [4.08, 1.04, 21.71], [1.37, 1.0, 22.32], [3.78, 5.66, 22.4], [5.29, 3.43, 22.68], [3.08, 3.87, 23.29], [3.43, 7.35, 23.3], [5.59, 5.33, 23.38], [5.29, 1.61, 23.25], [5.5, 7.18, 23.92], [3.42, 2.08, 24.08], [1.69, 4.8, 24.35], [4.36, 4.8, 24.96], [0.68, 1.9, 24.96], [2.95, 7.22, 25.4], [5.36, 0.1, 25.76], [5.68, 3.77, 26.08], [2.59, 1.64, 25.66], [2.74, 5.32, 26.01], [2.25, 3.38, 26.52], [0.98, 5.94, 26.61], [4.15, 1.29, 26.67], [1.01, 6.2, 37.39], [0.49, 0.61, 37.82], [2.46, 1.87, 37.82], [1.48, 1.24, 36.23], [3.2, 0.6, 36.08], [2.01, 6.85, 36.08], [1.02, 6.18, 34.61], [0.56, 0.62, 34.64], [2.41, 1.81, 34.64], [1.53, 1.16, 33.1], [3.31, 0.55, 33.11], [2.0, 6.72, 33.1], [1.06, 6.12, 31.56], [0.61, 0.56, 31.54], [2.45, 1.76, 31.54], [1.53, 1.16, 29.91], [3.3, 0.55, 30.03], [2.02, 6.73, 29.98], [1.05, 6.08, 28.49], [0.61, 0.56, 28.35], [2.46, 1.79, 28.41], [4.21, 1.24, 37.39], [4.35, 3.09, 37.82], [0.86, 4.35, 37.82], [5.33, 3.72, 36.23], [1.61, 3.08, 36.08], [5.2, 1.88, 36.08], [4.21, 1.22, 34.61], [4.42, 3.1, 34.64], [0.81, 4.29, 34.64], [5.38, 3.64, 33.1], [1.71, 3.03, 33.11], [5.19, 1.76, 33.1], [4.26, 1.15, 31.58], [4.45, 3.04, 31.55], [0.85, 4.23, 31.54], [5.38, 3.63, 29.92], [1.72, 3.04, 29.99], [5.22, 1.77, 30.03], [4.26, 1.17, 28.57], [4.47, 3.06, 28.38], [0.84, 4.21, 28.43], [2.61, 3.72, 37.39], [2.75, 5.57, 37.82], [4.72, 6.84, 37.82], [3.73, 6.2, 36.23], [5.46, 5.56, 36.08], [3.6, 4.36, 36.08], [2.61, 3.7, 34.61], [2.82, 5.58, 34.64], [4.67, 6.77, 34.64], [3.78, 6.12, 33.1], [5.57, 5.51, 33.11], [3.59, 4.24, 33.1], [2.66, 3.64, 31.57], [2.86, 5.53, 31.53], [4.7, 6.71, 31.53], [3.78, 6.13, 29.9], [5.55, 5.5, 30.01], [3.61, 4.27, 29.99], [2.66, 3.72, 28.46], [2.94, 5.54, 28.08], [4.71, 6.74, 28.38]], "largest_force_eV_per_A": 0.051}, "run_times": ["structure search with the learned potential PET-MAD and D3 (143 atoms): 540 s on 16 vCPUs (AMD EPYC).", "r²SCAN+rVV10 potentials and edges of a bulk crystal in our DFT code (10 atoms): 17 s on 16 vCPUs (Intel Xeon).", "HSE06 band edges of a bulk crystal in our DFT code (10 atoms): 10 s on 16 vCPUs (AMD EPYC).", "r²SCAN+rVV10 relaxation of a slab in our DFT code, 5 runs (63 to 143 atoms): 36 to 355 s each on 16 vCPUs (AMD EPYC).", "r²SCAN+rVV10 single point of a slab in our DFT code, 5 runs (63 to 143 atoms): 16 to 128 s each on 16 vCPUs (AMD EPYC)."]}